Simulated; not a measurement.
{"formula": "TiO(SeO4)", "space_group": "Pnma", "property": "Bader charges", "method": {"name": "r²SCAN, with Bader's analysis of the density", "program": "our DFT code", "known_error": "In our tests on over 100 crystals, our DFT code's and VASP's mean charges of an element differed by 0.01 e in the median, and by about 0.3 e at most, in perchlorates, where our DFT code's match a calculation with all the electrons."}, "notes": ["Sites are numbered by element in the order of the structure's list, and are given only where an element's atoms differ by 0.05 e or more.", "A Bader charge is not an oxidation state: in a salt it's usually smaller, and in an alloy it also counts how the atoms share the space.", "Our own script averages the atoms' charges, and gives any maximum of the density on a bond between two like atoms of a non-metal or metalloid to those atoms.", "The remaining notes are on the crystal's structure and ground state.", "The gap in r²SCAN is typically 20 to 30% too narrow, by our tests."], "caution": "The crystal's structure or ground state is in some doubt; see the notes after the results.", "values": {"mean_charges_e": {"Ti": 2.4, "Se": 3.12, "O": -1.11}, "charges_of_unlike_sites_e": {"O1": -1.01, "O2": -1.13, "O3": -1.11, "O4": -1.14}, "mean_basin_volumes_Å3": {"Ti": 7.0, "Se": 8.2, "O": 16.4}}, "structure": {"cell": {"a": 11.47, "b": 5.398, "c": 6.745}, "sites": [["Ti", "4c", 0.0528, 0.25, 0.1485], ["Se", "4c", 0.3455, 0.25, 0.977], ["O", "4a", 0, 0, 0], ["O", "4c", 0.2037, 0.25, 0.0048], ["O", "4c", 0.4019, 0.25, 0.2004], ["O", "8d", 0.119, 0.0025, 0.3605]], "relaxed_in": "r²SCAN", "starting_structure": "a guess, made by putting other elements into another crystal's structure, and relaxing or resizing it with learned potentials"}, "ground_state": {"method": "r²SCAN", "program": "our DFT code", "energy_above_hull_meV_per_atom": 38, "magnetic_order": "none"}, "notes_on_the_results": {"notes": ["The basins leave out 7% of the cell, where the density is under 0.001 electrons per bohr³.", "The remaining notes are on the crystal's structure and ground state.", "Another structure of this formula, one built by analogy with a form of TiSO₅, in space group C2/c, lies 19 meV per atom below the crystal."]}, "run_times": {"this_property": ["Our DFT code, r²SCAN single point with Bader charges (28 atoms, 108 k-points): 15 s on 16 vCPUs (AMD EPYC)."]}}